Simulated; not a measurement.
{"series": "Adsorption of NHx on AlN(0001), with three F for every four top Al atoms", "what_changes": "the number of H", "about": "These values are gathered from the members' own records, and the series may have further members that aren't given here. A pair of members is compared in the methods that have both. The methods disagree on it if two put it in opposite orders, each by more than any stated margin, and it's otherwise too close to tell if one is within that margin. Signs are counted likewise. A percentage is null where the mean size is within the margin. Agreement between methods doesn't show that they're right.", "quantities": [{"quantity": "adsorption energy, in eV", "methods_and_checks": ["Plane-wave PAW DFT, with one adsorbate in a periodic slab's cell. A learned potential proposed the poses, r²SCAN+rVV10 relaxed the best, and the other functionals took its lowest structure, which they relaxed again on metals and left as it was elsewhere, so another form may be lower in them. Each value is for the lowest structure found in which the adsorbate stays whole, counted from the clean slab and the free adsorbate, and is negative for binding. A member that reacted in every start, or in effect in its lowest structure, is missing. Reactions weren't searched for and no barrier was calculated, so a member with no remark on a lower product may be only metastable too. Members can also differ in their cell, as each one's coverage shows, and unlike surfaces in their slab's thickness and in how fully they're ended."], "members": [{"member": "N", "note": "1.0 per nm²; N bonded to the surface's Al at 1.89 Å, with 1 Al–N bond of the slab opened, reaching below the outermost atoms; its class is unchecked against measurements", "r²SCAN+rVV10": -2.51, "rev-vdW-DF2": -2.69, "RPBE-D3": -2.36, "HSE06-D3": -2.46, "ωB97M-V": -2.36}, {"member": "NH2", "note": "1.0 per nm²; N bonded to the surface's Al at 1.93 Å, hydrogen-bonded, with 4 Al–F bonds of the slab opened; its class is unchecked against measurements", "r²SCAN+rVV10": -2.36, "rev-vdW-DF2": -2.1, "RPBE-D3": -2.12, "HSE06-D3": -2.31, "ωB97M-V": -2.16}, {"member": "NH3", "note": "1.0 per nm²; N bonded to the surface's Al at 1.95 Å, hydrogen-bonded, with 4 Al–F bonds of the slab opened; its class is unchecked against measurements", "r²SCAN+rVV10": -2.81, "rev-vdW-DF2": -2.52, "RPBE-D3": -2.62, "HSE06-D3": -2.85, "ωB97M-V": -2.65}], "agreement": {"margin": 0.05, "all methods": {"on_each_member's_sign": {"agree": 3, "disagree": 0}, "on_each_pair's_order": {"agree": 2, "disagree": 1}}, "rev-vdW-DF2 against r²SCAN+rVV10": {"on_each_member's_sign": {"agree": 3, "disagree": 0}, "on_each_pair's_order": {"agree": 2, "disagree": 1}, "mean_difference": 0.123, "mean_absolute_difference_as_percent_of_the_mean_size": 9.5, "mean_absolute_difference_in_changes_between_members_as_percent_of_their_mean_size": 104.4}, "RPBE-D3 against r²SCAN+rVV10": {"on_each_member's_sign": {"agree": 3, "disagree": 0}, "on_each_pair's_order": {"agree": 3, "disagree": 0}, "mean_difference": 0.193, "mean_absolute_difference_as_percent_of_the_mean_size": 7.6, "mean_absolute_difference_in_changes_between_members_as_percent_of_their_mean_size": 20.0}, "HSE06-D3 against r²SCAN+rVV10": {"on_each_member's_sign": {"agree": 3, "disagree": 0}, "on_each_pair's_order": {"agree": 3, "disagree": 0}, "mean_difference": 0.02, "mean_absolute_difference_as_percent_of_the_mean_size": 1.8, "mean_absolute_difference_in_changes_between_members_as_percent_of_their_mean_size": 20.0}, "ωB97M-V against r²SCAN+rVV10": {"on_each_member's_sign": {"agree": 3, "disagree": 0}, "on_each_pair's_order": {"agree": 3, "disagree": 0}, "mean_difference": 0.17, "mean_absolute_difference_as_percent_of_the_mean_size": 6.6, "mean_absolute_difference_in_changes_between_members_as_percent_of_their_mean_size": 11.1}}}]}